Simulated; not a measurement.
{"reaction": "Al(CH3)2Cl + GeH2 → Al(GeH2CH3)(CH3)Cl", "what": "Insertion in the gas: GeH2 inserts into the Al–CH3 bond.", "about": "One reaction of two uncharged molecules in the gas. The first is a precursor for atomic layer or chemical vapour deposition, a fragment of one or the product of its earlier exchanges, and the other a co-reactant, etchant, by-product or radical that it may meet. Such reactions run where doses overlap, and are only analogues of those on a surface. The reaction was listed by rule, so the same pair may react faster in another way, and its molecules may never have been made. Each is taken as a monomer, though some, such as BH3 and many of Al's, dimerise. Formulas show which atoms are joined, and no multiple bonds.", "method": {"program": "PySCF 2.15.1, in Gaussian basis sets with density fitting. Elements beyond Kr have scalar-relativistic core potentials, and lighter ones no relativity.", "search": "The learned potential OrbMol-v2 searched each molecule's shapes, conformers and spins. It sought the path from random guesses with the bonds half made, and by drawing the free molecules together, and followed each saddle down on both sides. Isomers of one complex are taken to interconvert freely.", "structures": "The lowest few forms of each molecule and the lowest path's saddles were relaxed in ωB97X-D3(BJ), in def2-TZVP with def2-SVP on C and H. So were that path's intermediates, and the reactants' complex and the deepest one where the potential binds them by over 34 kJ/mol, in one whole spin. That functional also gave the harmonic vibrations (by finite differences), the dipoles, the Mayer bond orders and the Hirshfeld charges, whose free atoms are spherical, spin-restricted Hartree–Fock ones.", "energies": "Single points on those structures in def2-TZVPD, with no counterpoise correction. ωB97M-V is the main method, and each molecule has the spin that is lowest in it. Open shells are unrestricted, and so is a singlet saddle, pair's complex or molecule with a partly filled d shell, where ωB97X-D3(BJ) finds that lower. Those states were tested for stability only in that functional, from which the others start. The d⁰ molecules of Cr, Ru and Os were tested too, unless a doubt says otherwise, but are taken as open shells only where all four functionals prefer that by 8 kJ/mol or more, since exact exchange favours it. Other singlet molecules are restricted and untested. r²SCAN has no exact exchange, and usually puts barriers too low. Spin–orbit coupling is left out, but for the levels of free O, OH and halogen atoms, which are from separate first-order PBE0 runs in our DFT code.", "CCSD(T)": "On restricted Hartree–Fock orbitals with a frozen core, in def2-TZVPP, plus MP2's change on going to def2-QZVPP. It isn't extrapolated to a complete basis. Transition metals' outer s and p shells, and the d shells of Ga to Br and In to I, are correlated in these valence bases with no counterpoise correction, which overbinds their saddles and complexes (by up to 26 kJ/mol, or 39%, in a few tests in MP2).", "thermal_terms": "Ideal gases at 1 bar, of rigid rotors with unscaled harmonic vibrations, each in one conformer. The entropy of modes under about 100 cm⁻¹ is damped by Grimme's formula. All the methods share these terms.", "rates": "Transition-state theory from the free reactants over each saddle, with Eckart's tunnelling. That is in series with their meeting, as hard spheres 5 Å across, and with the products' parting, by detailed balance with such a meeting (or for a single product, with its falling apart at kT/h). They're forward rates, in the limit of high pressure, with any complex in a steady state. An error of 10 kJ/mol changes one eightfold at 300 °C. The shared entropies' error can be tenfold too, and isn't in the spread."}, "known_errors": ["Against measurements on small molecules, ωB97M-V missed three of our five marks. Its reaction enthalpies are off by 7 kJ/mol on average (8%) in 27 cases with no transition metal, which passed, and by 20 (24%) in 14 with one, which missed. Its 16 rates of abstraction are off threefold on average, which passed. Its 12 other rates are off twentyfold, and their changes between like cases by 106%, which missed. The worst are its only two of transition metals: Ti(NMe2)4 with NH3 is ten million times too slow, for no known reason, and Fe(CO)4 with H2, which changes spin, 20,000 times too fast. Its 20 activation energies are off by 7 kJ/mol (42%), which missed. In that order CCSD(T), which lacks that Ti case, is off by 6%, 16%, elevenfold, eightfold and 21%. Four more cases have no calculated rate. Nearly all the rates are of silanes and germanes, and none is of Mo, W, Ru, Rh or Ir, nor of an exchange between centres, a silylation, an addition to an oxo or a transfer of O.", "In 47 random cases with a rate, most of them small, a separate search from other random starts gave one over ten times higher in 1 (2%), by 300,000 times, and over ten times lower in 2.", "DFT refines only the potential's lowest saddle for a stage, unless that fails. "], "molecules": {"Al(CH3)2Cl": {"spin": "singlet", "reacting_bonds": ["Al–C 1.94 Å, order 1.10"], "charges_e": ["Al +0.58"], "dipole_D": 2.18, "symmetry_number": 2}, "GeH2": {"spin": "singlet", "dipole_D": 0.05, "symmetry_number": 2}, "Al(GeH2CH3)(CH3)Cl": {"spin": "singlet", "reacting_bonds": ["Al–Ge 2.45 Å, order 0.94", "Ge–C 1.96 Å, order 1.08"], "charges_e": ["Al +0.47", "Ge +0.13"], "dipole_D": 1.28, "symmetry_number": 1}}, "the_parted_bond_in_the_product": "Al–C 3.67 Å, order 0.00", "reaction_enthalpy_at_298_K_kJ_mol": {"ωB97M-V": -151.9, "PW6B95-D3(BJ)": -159.2, "PBE0-D3(BJ)": -177.1, "r²SCAN-D4": -177.2, "CCSD(T)": -168.8, "range": "25.3 kJ/mol, 15% of their mean size", "signs": "agree"}, "of_which_zero_point_kJ_mol": 17.0, "reaction_entropy_at_298_K_J_mol_K": -153.5, "ωB97M-V_reaction_free_energy_at_1_bar_kJ_mol": {"100 °C": -94.2, "200 °C": -78.3, "300 °C": -62.4, "400 °C": -46.7}, "paths": [{"whole_spin": "singlet", "tries": 64, "path": "The lowest found. A lower one may exist.", "stages": [{"no_barrier": "On the potential the free reactants can fall together into the product with no barrier. ωB97X-D3(BJ) single points at 25 places on that approach, from +1 to -193 kJ/mol over those molecules in their lowest spins, show none over 4 kJ/mol, though one between two of them wouldn't show, and that functional and basis tend to bind more than ωB97M-V does."}], "lowest_complexes_found": [{"what": "the reactants' complex", "enthalpy_over_the_free_reactants_at_298_K_kJ_mol": {"ωB97M-V": -104.0, "PW6B95-D3(BJ)": -114.8, "PBE0-D3(BJ)": -124.6, "r²SCAN-D4": -127.4, "range": "23.4 kJ/mol, 20% of their mean size", "signs": "agree"}, "entropy_at_298_K_J_mol_K": -160.8, "parting": ["Al–C 1.95 Å, order 1.09"], "forming": ["Al–Ge 2.46 Å, order 0.69", "Ge–C 3.73 Å, order 0.00"], "other_bonds_between_the_two": ["Cl–Ge 2.38 Å, order 0.59"], "charge_on_the_first_reactants_atoms_e": -0.05}]}], "rates": {"no_saddle": "The methods enter only by the reaction's free energy, so their agreement says nothing of the rate's error.", "°C": [100, 200, 300, 400], "log10_rate_constant_cm3_per_molecule_and_s": {"hard spheres": [-9.5, -9.4, -9.4, -9.3]}, "ωB97M-V_log10_chance_per_collision": [0.0, 0.0, 0.0, 0.0], "ωB97M-V_limited_at_300_°C_by": "the reactants' meeting, so this is only a ceiling, and the need to line up can make the real rate far lower"}, "doubts": ["A single product has to lose its energy in collisions, so at a reactor's low pressure the rate can be far lower, or the product may fall apart in another way."], "run_times": ["search over shapes, conformers and spins, with the learned potential OrbMol-v2, 3 runs (3 to 13 atoms): 9 to 32 s each on 4 vCPUs (AMD EPYC, Intel Xeon).", "ωB97X-D3(BJ) relaxations and vibrations, and single points in four functionals, in PySCF, 2 runs (3 to 10 atoms): 19 to 141 s each on 4 vCPUs (AMD EPYC).", "ωB97X-D3(BJ) relaxations and vibrations, and single points in four functionals, in PySCF (13 atoms): 1,090 s on 8 vCPUs (AMD EPYC).", "search for a reaction's path, with the learned potential OrbMol-v2 (13 atoms): 273 s on 16 vCPUs (AMD EPYC).", "ωB97X-D3(BJ) single points along a path, in PySCF (13 atoms): 206 s on 8 vCPUs (AMD EPYC).", "ωB97X-D3(BJ) relaxation of a complex, its vibrations, and single points in four functionals, in PySCF (13 atoms): 399 s on 8 vCPUs (AMD EPYC).", "CCSD(T) in a triple-zeta basis, and MP2 in that and a quadruple-zeta one, in PySCF (10 atoms): 167 s on 8 vCPUs (AMD EPYC).", "CCSD(T) in a triple-zeta basis, and MP2 in that and a quadruple-zeta one, in PySCF (3 atoms): 7 s on 4 vCPUs (AMD EPYC).", "CCSD(T) in a triple-zeta basis, and MP2 in that and a quadruple-zeta one, in PySCF (13 atoms): 1,814 s on 16 vCPUs (AMD EPYC)."]}